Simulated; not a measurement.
{"formula": "Ba2SrAs2", "space_group": "P-3m1", "property": "effective masses", "method": {"name": "r²SCAN+rVV10 without spin–orbit coupling or phonons, as the bare bands' conductivity masses, averaged over each edge's carriers at 300 K", "program": "The DFT code and BoltzTraP2 26.3.1", "known_error": "In our tests against HSE06 with spin–orbit coupling, r²SCAN's mean masses were 8% off for the electrons of 12 semiconductors and 13% off for the holes of nine, which were mostly too light."}, "notes": ["A carrier's mass is the harmonic mean over directions.", "The distance to the next band is the least at one k-point, among the states within 0.1 eV of the edge."], "caution": "The crystal's structure or ground state is in some doubt; see the notes after the results.", "structure": {"cell": {"a": 5.439, "c": 7.017}, "sites": [["Ba", "2d", "1/3", "2/3", 0.3041], ["Sr", "1a", 0, 0, 0], ["As", "2d", "1/3", "2/3", 0.7946]], "relaxed_in": "r²SCAN+rVV10", "starting_structure": "a guess, made by putting other elements into another crystal's structure, and relaxing or resizing it with learned potentials"}, "values": {"electron_mass_mₑ": 0.42, "electron_masses_by_direction_mₑ": {"in the ab plane": 0.39, "along c": 0.49}, "electron_density_of_states_mass_mₑ": 0.65, "effective_density_of_conduction_states_at_300_K_per_cm3": 1.3e+19, "conduction_bottom_at": "K", "distance_to_the_next_conduction_band_eV": 1.43, "hole_mass_mₑ": 0.56, "hole_masses_by_direction_mₑ": {"in the ab plane": 2.3, "along c": 0.22}, "hole_density_of_states_mass_mₑ": 0.91, "effective_density_of_valence_states_at_300_K_per_cm3": 2.2e+19, "valence_top_at": "Γ", "distance_to_the_next_valence_band_eV": 0.93}, "ground_state": {"method": "r²SCAN+rVV10", "program": "dft", "energy_above_hull_meV_per_atom": 62, "magnetic_order": "none"}, "notes_on_the_results": {"notes": ["The remaining notes are on the crystal's structure and ground state.", "At its size, the gap in r²SCAN+rVV10 is typically 20 to 40% too narrow, by our tests, and can be under half the real one."]}, "run_times": {"this_property": ["r²SCAN+rVV10 single point with band energies, 3 runs (5 atoms, 144 k-points): from 5 s (bands at 38 k-points) to 8 s (bands at 154 k-points) on 4 vCPUs (AMD EPYC), summing to 20 s.", "r²SCAN+rVV10 single point with band energies, 3 runs (5 atoms, 144 k-points): from 7 s to 10 s (both of those: bands at 320 k-points) on 16 vCPUs (Intel Xeon), summing to 25 s.", "BoltzTraP2, band interpolation and Boltzmann transport (5 atoms, 2 bands, 527 irreducible k-points): 20 s on 4 vCPUs (AMD EPYC).", "Together these used 9.3 vCPU-minutes."]}}